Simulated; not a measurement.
{"reaction": "BBr3 + SiH2Cl2 → BBr2SiHCl2 + HBr", "what": "Silylation in the gas: the SiHCl2 of SiH2Cl2 takes the place of Br on B, and that leaves with its H.", "about": "One reaction of two uncharged molecules in the gas. The first is a precursor for atomic layer or chemical vapour deposition, a fragment of one or the product of its earlier exchanges, and the other a co-reactant, etchant, by-product or radical that it may meet. Such reactions run where doses overlap, and are only analogues of those on a surface. The reaction was listed by rule, so the same pair may react faster in another way, and its molecules may never have been made. Each is taken as a monomer, though some, such as BH3 and many of Al's, dimerise. Formulas show which atoms are joined, and no multiple bonds.", "method": {"program": "PySCF 2.15.1, in Gaussian basis sets with density fitting. Elements beyond Kr have scalar-relativistic core potentials, and lighter ones no relativity.", "search": "The learned potential OrbMol-v2 searched each molecule's shapes, conformers and spins. It sought the path from random guesses with the bonds half made, and by drawing the free molecules together, and followed each saddle down on both sides. Isomers of one complex are taken to interconvert freely.", "structures": "The lowest few forms of each molecule and the lowest path's saddles were relaxed in ωB97X-D3(BJ), in def2-TZVP with def2-SVP on C and H. So were that path's intermediates, and the reactants' complex and the deepest one where the potential binds them by over 34 kJ/mol, in one whole spin. That functional also gave the harmonic vibrations (by finite differences), the dipoles, the Mayer bond orders and the Hirshfeld charges, whose free atoms are spherical, spin-restricted Hartree–Fock ones.", "energies": "Single points on those structures in def2-TZVPD, with no counterpoise correction. ωB97M-V is the main method, and each molecule has the spin that is lowest in it. Open shells are unrestricted, and so is a singlet saddle, pair's complex or molecule with a partly filled d shell, where ωB97X-D3(BJ) finds that lower. Those states were tested for stability only in that functional, from which the others start. The d⁰ molecules of Cr, Ru and Os were tested too, unless a doubt says otherwise, but are taken as open shells only where all four functionals prefer that by 8 kJ/mol or more, since exact exchange favours it. Other singlet molecules are restricted and untested. r²SCAN has no exact exchange, and usually puts barriers too low. Spin–orbit coupling is left out, but for the levels of free O, OH and halogen atoms, which are from separate first-order PBE0 runs in our DFT code.", "CCSD(T)": "On restricted Hartree–Fock orbitals with a frozen core, in def2-TZVPP, plus MP2's change on going to def2-QZVPP. It isn't extrapolated to a complete basis. Transition metals' outer s and p shells, and the d shells of Ga to Br and In to I, are correlated in these valence bases with no counterpoise correction, which overbinds their saddles and complexes (by up to 26 kJ/mol, or 39%, in a few tests in MP2).", "thermal_terms": "Ideal gases at 1 bar, of rigid rotors with unscaled harmonic vibrations, each in one conformer. The entropy of modes under about 100 cm⁻¹ is damped by Grimme's formula. All the methods share these terms.", "rates": "Transition-state theory from the free reactants over each saddle, with Eckart's tunnelling. That is in series with their meeting, as hard spheres 5 Å across, and with the products' parting, by detailed balance with such a meeting (or for a single product, with its falling apart at kT/h). They're forward rates, in the limit of high pressure, with any complex in a steady state. An error of 10 kJ/mol changes one eightfold at 300 °C. The shared entropies' error can be tenfold too, and isn't in the spread."}, "known_errors": ["Against measurements on small molecules, ωB97M-V missed three of our five marks. Its reaction enthalpies are off by 7 kJ/mol on average (8%) in 27 cases with no transition metal, which passed, and by 20 (24%) in 14 with one, which missed. Its 16 rates of abstraction are off threefold on average, which passed. Its 12 other rates are off twentyfold, and their changes between like cases by 106%, which missed. The worst are its only two of transition metals: Ti(NMe2)4 with NH3 is ten million times too slow, for no known reason, and Fe(CO)4 with H2, which changes spin, 20,000 times too fast. Its 20 activation energies are off by 7 kJ/mol (42%), which missed. In that order CCSD(T), which lacks that Ti case, is off by 6%, 16%, elevenfold, eightfold and 21%. Four more cases have no calculated rate. Nearly all the rates are of silanes and germanes, and none is of Mo, W, Ru, Rh or Ir, nor of an exchange between centres, a silylation, an addition to an oxo or a transfer of O.", "In 47 random cases with a rate, most of them small, a separate search from other random starts gave one over ten times higher in 1 (2%), by 300,000 times, and over ten times lower in 2.", "DFT refines only the potential's lowest saddle for a stage, unless that fails. "], "molecules": {"BBr3": {"spin": "singlet", "reacting_bonds": ["B–Br 1.89 Å, order 1.38"], "charges_e": ["B +0.09"], "dipole_D": 0.0, "symmetry_number": 6}, "SiH2Cl2": {"spin": "singlet", "reacting_bonds": ["H–Si 1.47 Å, order 0.94"], "dipole_D": 1.23, "symmetry_number": 2}, "BBr2SiHCl2": {"spin": "singlet", "reacting_bonds": ["B–Si 2.00 Å, order 0.89"], "charges_e": ["B +0.02"], "dipole_D": 1.15, "symmetry_number": 1}, "HBr": {"spin": "singlet", "reacting_bonds": ["H–Br 1.42 Å, order 0.99"], "dipole_D": 0.95, "symmetry_number": 1}}, "reaction_enthalpy_at_298_K_kJ_mol": {"ωB97M-V": 76.2, "PW6B95-D3(BJ)": 74.0, "PBE0-D3(BJ)": 69.3, "r²SCAN-D4": 74.7, "CCSD(T)": 73.8, "range": "6.9 kJ/mol, 9% of their mean size", "signs": "agree"}, "of_which_zero_point_kJ_mol": -5.7, "reaction_entropy_at_298_K_J_mol_K": 4.2, "ωB97M-V_reaction_free_energy_at_1_bar_kJ_mol": {"100 °C": 75.4, "200 °C": 76.0, "300 °C": 76.6, "400 °C": 77.3}, "paths": [{"whole_spin": "singlet", "tries": 192, "path": "The lowest found. A lower one may exist.", "stages": [{"saddle_between": "the reactants' complex and the products' complex, by descents in DFT", "imaginary_mode_cm-1": "673i", "enthalpy_over_the_free_reactants_at_298_K_kJ_mol": {"ωB97M-V": 153.0, "PW6B95-D3(BJ)": 141.8, "PBE0-D3(BJ)": 124.2, "r²SCAN-D4": 129.5, "CCSD(T)": 152.0, "range": "28.8 kJ/mol, 21% of their mean size", "signs": "agree"}, "of_which_zero_point_kJ_mol": -5.1, "entropy_at_298_K_J_mol_K": -163.0, "parting": ["B–Br 2.33 Å, order 0.62", "H–Si 2.00 Å, order 0.17"], "forming": ["B–Si 2.08 Å, order 0.72", "H–Br 1.60 Å, order 0.52"], "other_bonds_between_the_two": ["B–H 1.45 Å, order 0.23"], "charge_on_the_first_reactants_atoms_e": -0.1, "structure_Å": "Br 0.00 0.00 0.00; B 1.79 -1.05 -1.05; Br 2.26 -2.57 0.03; Br 3.09 0.33 -1.43; Cl -0.32 -3.18 -2.69; Si 1.15 -1.78 -2.89; H 2.37 -2.40 -3.43; H 0.40 -0.79 -1.33; Cl 0.50 -0.31 -4.13"}]}], "rates": {"°C": [100, 200, 300, 400], "log10_rate_constant_cm3_per_molecule_and_s": {"ωB97M-V": [-36.4, -31.8, -28.8, -26.7], "PW6B95-D3(BJ)": [-34.8, -30.6, -27.8, -25.8], "PBE0-D3(BJ)": [-32.3, -28.6, -26.2, -24.4], "r²SCAN-D4": [-33.1, -29.2, -26.7, -24.9], "CCSD(T)": [-36.2, -31.7, -28.7, -26.6], "range": [4.1, 3.2, 2.6, 2.3]}, "ωB97M-V_log10_chance_per_collision": [-26.8, -22.3, -19.3, -17.2], "ωB97M-V_limited_at_300_°C_by": "a saddle", "ωB97M-V_tunnelling_factor_at_the_highest_saddle": [1.4, 1.2, 1.1, 1.1]}, "run_times": ["search over shapes, conformers and spins, with the learned potential OrbMol-v2, 4 runs (2 to 7 atoms): 13 to 15 s each on 4 vCPUs (AMD EPYC, Intel Xeon).", "ωB97X-D3(BJ) relaxations and vibrations, and single points in four functionals, in PySCF, 2 runs (4 to 7 atoms): 130 to 548 s each on 8 vCPUs (AMD EPYC).", "ωB97X-D3(BJ) relaxations and vibrations, and single points in four functionals, in PySCF, 2 runs (2 to 5 atoms): 10 to 66 s each on 4 vCPUs (AMD EPYC).", "search for a reaction's path, with the learned potential OrbMol-v2, 2 runs (9 atoms): 173 to 176 s each on 16 vCPUs (AMD EPYC, Intel Xeon).", "ωB97X-D3(BJ) saddle search and vibrations, and single points in four functionals, in PySCF (9 atoms): 3,122 s on 8 vCPUs (AMD EPYC).", "CCSD(T) in a triple-zeta basis, and MP2 in that and a quadruple-zeta one, in PySCF (9 atoms): 1,892 s on 32 vCPUs (AMD EPYC).", "CCSD(T) in a triple-zeta basis, and MP2 in that and a quadruple-zeta one, in PySCF (4 atoms): 186 s on 8 vCPUs (AMD EPYC).", "CCSD(T) in a triple-zeta basis, and MP2 in that and a quadruple-zeta one, in PySCF, 2 runs (2 to 5 atoms): 6 to 63 s each on 4 vCPUs (AMD EPYC).", "CCSD(T) in a triple-zeta basis, and MP2 in that and a quadruple-zeta one, in PySCF (7 atoms): 569 s on 16 vCPUs (Intel Xeon)."]}